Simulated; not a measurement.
{"material": "HfO2 with Si on 12.5% of the cation sites, as a (111) film at -2% biaxial strain", "wanted": "its polar phase's reversal", "method": "Plane-wave PAW r²SCAN+rVV10 relaxations, in a cell of 96 sites, from starts that the learned potential PET-MAD proposed.", "no_result": "No stress-free polar phase was found for this composition, so there was no plane from which to strain a film.", "run_times": ["one phase's search with PET-MAD, and its r²SCAN+rVV10 relaxations, 10 runs (96 atoms): 308 to 1,415 s each on 4 vCPUs (AMD EPYC)."]}